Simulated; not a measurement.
{"reaction": "Rh(acac)(cod) + OH → Rh(CH3C(O)CHC(CH2)O)(cod) + H2O", "what": "Abstraction in the gas: OH takes H from C.", "abbreviations": {"acac": "acetylacetonate, C5H7O2", "cod": "1,5-cyclooctadiene, C8H12"}, "about": "One reaction of two uncharged molecules in the gas. The first is a precursor for atomic layer or chemical vapour deposition, a fragment of one or the product of its earlier exchanges, and the other a co-reactant, etchant, by-product or radical that it may meet. Such reactions run where doses overlap, and are only analogues of those on a surface. The reaction was listed by rule, so the same pair may react faster in another way, and its molecules may never have been made. Each is taken as a monomer, though some, such as BH3 and many of Al's, dimerise. Formulas show which atoms are joined, and no multiple bonds.", "method": {"program": "PySCF 2.15.1, in Gaussian basis sets with density fitting. Elements beyond Kr have scalar-relativistic core potentials, and lighter ones no relativity.", "search": "The learned potential OrbMol-v2 searched each molecule's shapes, conformers and spins. It sought the path from random guesses with the bonds half made, and by drawing the free molecules together, and followed each saddle down on both sides. Isomers of one complex are taken to interconvert freely.", "structures": "The lowest few forms of each molecule and the lowest path's saddles were relaxed in ωB97X-D3(BJ), in def2-TZVP with def2-SVP on C and H. So were that path's intermediates, and the reactants' complex and the deepest one where the potential binds them by over 34 kJ/mol, in one whole spin. That functional also gave the harmonic vibrations (by finite differences), the dipoles, the Mayer bond orders and the Hirshfeld charges, whose free atoms are spherical, spin-restricted Hartree–Fock ones.", "energies": "Single points on those structures in def2-TZVPD, with no counterpoise correction. ωB97M-V is the main method, and each molecule has the spin that is lowest in it. Open shells are unrestricted, and so is a singlet saddle, pair's complex or molecule with a partly filled d shell, where ωB97X-D3(BJ) finds that lower. Those states were tested for stability only in that functional, from which the others start. The d⁰ molecules of Cr, Ru and Os were tested too, unless a doubt says otherwise, but are taken as open shells only where all four functionals prefer that by 8 kJ/mol or more, since exact exchange favours it. Other singlet molecules are restricted and untested. r²SCAN has no exact exchange, and usually puts barriers too low. Spin–orbit coupling is left out, but for the levels of free O, OH and halogen atoms, which are from separate first-order PBE0 runs in our DFT code.", "thermal_terms": "Ideal gases at 1 bar, of rigid rotors with unscaled harmonic vibrations, each in one conformer. The entropy of modes under about 100 cm⁻¹ is damped by Grimme's formula. All the methods share these terms.", "rates": "Transition-state theory from the free reactants over each saddle, with Eckart's tunnelling. That is in series with their meeting, as hard spheres 5 Å across, and with the products' parting, by detailed balance with such a meeting (or for a single product, with its falling apart at kT/h). They're forward rates, in the limit of high pressure, with any complex in a steady state. An error of 10 kJ/mol changes one eightfold at 300 °C. The shared entropies' error can be tenfold too, and isn't in the spread."}, "known_errors": ["Against measurements on small molecules, ωB97M-V missed three of our five marks. Its reaction enthalpies are off by 7 kJ/mol on average (8%) in 27 cases with no transition metal, which passed, and by 20 (24%) in 14 with one, which missed. Its 16 rates of abstraction are off threefold on average, which passed. Its 12 other rates are off twentyfold, and their changes between like cases by 106%, which missed. The worst are its only two of transition metals: Ti(NMe2)4 with NH3 is ten million times too slow, for no known reason, and Fe(CO)4 with H2, which changes spin, 20,000 times too fast. Its 20 activation energies are off by 7 kJ/mol (42%), which missed. In that order CCSD(T), which lacks that Ti case, is off by 6%, 16%, elevenfold, eightfold and 21%. Four more cases have no calculated rate. Nearly all the rates are of silanes and germanes, and none is of Mo, W, Ru, Rh or Ir, nor of an exchange between centres, a silylation, an addition to an oxo or a transfer of O.", "In 47 random cases with a rate, most of them small, a separate search from other random starts gave one over ten times higher in 1 (2%), by 300,000 times, and over ten times lower in 2.", "DFT refines only the potential's lowest saddle for a stage, unless that fails. "], "molecules": {"Rh(acac)(cod)": {"spin": "singlet", "reacting_bonds": ["C–H 1.10 Å, order 0.96"], "charges_e": ["Rh +0.34", "C -0.12"], "dipole_D": 0.47, "symmetry_number": 2}, "OH": {"spin": "doublet", "dipole_D": 1.75, "symmetry_number": 1}, "Rh(CH3C(O)CHC(CH2)O)(cod)": {"spin": "doublet", "charges_e": ["Rh +0.34"], "dipole_D": 0.85, "symmetry_number": 1}, "H2O": {"spin": "singlet", "reacting_bonds": ["O–H 0.96 Å, order 1.00"], "dipole_D": 2.05, "symmetry_number": 2}}, "reaction_enthalpy_at_298_K_kJ_mol": {"ωB97M-V": -94.0, "PW6B95-D3(BJ)": -99.1, "PBE0-D3(BJ)": -98.9, "r²SCAN-D4": -107.5, "range": "13.5 kJ/mol, 14% of their mean size", "signs": "agree"}, "of_which_zero_point_kJ_mol": -1.5, "reaction_entropy_at_298_K_J_mol_K": 7.7, "ωB97M-V_reaction_free_energy_at_1_bar_kJ_mol": {"100 °C": -97.1, "200 °C": -98.3, "300 °C": -99.6, "400 °C": -101.0}, "paths": [{"whole_spin": "doublet", "tries": 224, "path": "The lowest found. A lower one may exist.", "stages": [{"saddle_between": "the reactants' complex and the products' complex, by descents on the potential, whose saddle is like this one", "imaginary_mode_cm-1": "1152i", "enthalpy_over_the_free_reactants_at_298_K_kJ_mol": {"ωB97M-V": -20.3, "PW6B95-D3(BJ)": -13.8, "PBE0-D3(BJ)": -18.4, "r²SCAN-D4": -40.5, "range": "26.7 kJ/mol, 115% of their mean size", "signs": "agree"}, "of_which_zero_point_kJ_mol": 2.7, "entropy_at_298_K_J_mol_K": -170.5, "parting": ["C–H 1.49 Å, order 0.45"], "forming": ["O–H 1.21 Å, order 0.48"], "other_bonds_between_the_two": ["Rh–O 2.09 Å, order 0.51"], "charge_on_the_first_reactants_atoms_e": 0.15, "spin_on_them": 0.97, "structure_Å": "Rh 0.00 0.00 0.00; C 1.80 -0.15 -3.89; H 1.83 -0.90 -4.68; H 2.84 0.13 -3.63; H 1.31 0.76 -4.27; C 1.09 -0.64 -2.66; O 1.04 0.26 -1.70; C 0.54 -1.89 -2.61; H 0.51 -2.49 -3.52; C -0.13 -2.41 -1.41; C -1.43 -2.94 -1.51; H -1.79 -1.52 -1.28; H -1.79 -3.25 -2.50; H -1.83 -3.48 -0.64; O 0.38 -2.16 -0.24; C -1.13 0.69 1.72; H -2.06 1.06 1.27; C -0.98 -0.69 1.79; H -1.79 -1.31 1.40; C 0.05 -1.43 2.62; H -0.29 -1.49 3.67; H 0.10 -2.45 2.23; C 1.46 -0.80 2.56; H 1.60 -0.06 3.36; H 2.20 -1.59 2.75; C 1.77 -0.16 1.22; H 2.44 -0.72 0.56; C 1.55 1.17 0.91; H 2.09 1.57 0.04; C 0.91 2.21 1.81; H 0.61 3.06 1.18; H 1.66 2.60 2.52; C -0.33 1.68 2.56; H -0.98 2.52 2.83; H -0.04 1.20 3.50; O -1.80 -0.34 -1.02; H -1.72 0.07 -1.89"}], "lowest_complexes_found": [{"what": "the reactants' complex", "enthalpy_over_the_free_reactants_at_298_K_kJ_mol": {"ωB97M-V": -139.0, "PW6B95-D3(BJ)": -131.3, "PBE0-D3(BJ)": -128.9, "r²SCAN-D4": -151.2, "range": "22.3 kJ/mol, 16% of their mean size", "signs": "agree"}, "entropy_at_298_K_J_mol_K": -135.8, "parting": ["C–H 1.10 Å, order 0.95"], "forming": ["O–H 4.41 Å, order 0.00"], "other_bonds_between_the_two": ["Rh–O 1.95 Å, order 0.86"], "charge_on_the_first_reactants_atoms_e": 0.32, "spin_on_them": 0.94}]}], "rates": {"°C": [100, 200, 300, 400], "log10_rate_constant_cm3_per_molecule_and_s": {"ωB97M-V": [-12.4, -12.7, -12.9, -13.0], "PW6B95-D3(BJ)": [-13.3, -13.4, -13.5, -13.5], "PBE0-D3(BJ)": [-12.7, -12.9, -13.1, -13.1], "r²SCAN-D4": [-9.7, -10.5, -11.1, -11.4], "range": [3.6, 2.9, 2.4, 2.1]}, "ωB97M-V_log10_chance_per_collision": [-3.1, -3.5, -3.7, -3.8], "ωB97M-V_limited_at_300_°C_by": "a saddle", "ωB97M-V_tunnelling_factor_at_the_highest_saddle": [1.0, 1.0, 1.0, 1.0]}, "doubts": ["Some of these results are doubtful; see the notes after them."], "notes_on_the_results": {"doubts": ["On the potential the doublet saddle's descent towards the products stops in a strained form, about 36 kJ/mol over them. The way between the two wasn't sought, so the barrier may be higher.", "Its highest saddle lies below the free reactants in electronic energy, where transition-state theory overstates the rate. No barrier was sought on the way into the complex before it."]}, "run_times": ["search over shapes, conformers and spins, with the learned potential OrbMol-v2, 2 runs (34 to 35 atoms): 163 to 228 s each on 16 vCPUs (AMD EPYC).", "ωB97X-D3(BJ) relaxations and vibrations, and single points in four functionals, in PySCF, 2 runs (34 to 35 atoms): 6,096 to 14,426 s each on 16 vCPUs (AMD EPYC).", "search over shapes, conformers and spins, with the learned potential OrbMol-v2, 2 runs (2 to 3 atoms): 9 to 13 s each on 4 vCPUs (Intel Xeon).", "ωB97X-D3(BJ) relaxations and vibrations, and single points in four functionals, in PySCF, 2 runs (2 to 3 atoms): 7 to 18 s each on 4 vCPUs (AMD EPYC).", "search for a reaction's path, with the learned potential OrbMol-v2, 2 runs (37 atoms): 1,217 to 3,489 s each on 16 vCPUs (AMD EPYC, Intel Xeon).", "ωB97X-D3(BJ) saddle search and vibrations, and single points in four functionals, in PySCF (37 atoms): 19,195 s on 16 vCPUs (AMD EPYC).", "ωB97X-D3(BJ) relaxation of a complex, its vibrations, and single points in four functionals, in PySCF (37 atoms): 15,755 s on 16 vCPUs (AMD EPYC)."]}